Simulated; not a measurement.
{"series": "Interstitial He at the dislocations of Ta", "what_changes": "the dislocation", "about": "These values are gathered from the members' own records, and the series may have further members that aren't given here. A pair of members is compared in the methods that have both. The methods disagree on it if two put it in opposite orders, each by more than any stated margin, and it's otherwise too close to tell if one is within that margin. Signs are counted likewise. A percentage is null where the mean size is within the margin. Agreement between methods doesn't show that they're right.", "quantities": [{"quantity": "the binding energy at the best place found, in eV (positive for attraction)", "methods_and_checks": ["Plane-wave PAW DFT, on periodic arrays of dislocations 1 to 4 nm apart. PBEsol relaxed the structures, or RPBE those of Fe, Co and Ni, and the other methods are single points. This kind of calculation narrowly missed its check against measurements. r²SCAN gave 9 of 13 bindings within a factor of 1.5 (median error 18%), while H in Al, N in Fe, O in Ta and Ag in Al were 36 to 70% too weak. Differences between like cases had 13 of 16 signs right, but a median error of 53%, where 50% was allowed. That covers only the hosts Al, Fe, Ni, Cu, Ag, Ta and W."], "members": [{"member": "1/2⟨111⟩ 71° mixed dislocation", "PBEsol": 0.63, "r²SCAN": 0.62, "RPBE": 0.72}, {"member": "1/2⟨111⟩ edge dislocation", "PBEsol": 0.65, "r²SCAN": 0.62, "RPBE": 0.72}, {"member": "1/2⟨111⟩ screw dislocation", "PBEsol": 0.03, "r²SCAN": 0.03, "RPBE": 0.03}, {"member": "⟨100⟩ edge dislocation", "PBEsol": 1.51, "r²SCAN": 1.5, "RPBE": 1.64}], "agreement": {"margin": 0.03, "all methods": {"on_each_member's_sign": {"agree": 3, "disagree": 0, "too_close_to_tell": 1}, "on_each_pair's_order": {"agree": 5, "disagree": 0, "too_close_to_tell": 1}}, "r²SCAN against PBEsol": {"on_each_member's_sign": {"agree": 3, "disagree": 0, "too_close_to_tell": 1}, "on_each_pair's_order": {"agree": 5, "disagree": 0, "too_close_to_tell": 1}, "mean_difference": -0.0125, "mean_absolute_difference_as_percent_of_the_mean_size": 1.8, "mean_absolute_difference_in_changes_between_members_as_percent_of_their_mean_size": 2.0}, "RPBE against PBEsol": {"on_each_member's_sign": {"agree": 3, "disagree": 0, "too_close_to_tell": 1}, "on_each_pair's_order": {"agree": 5, "disagree": 0, "too_close_to_tell": 1}, "mean_difference": 0.0725, "mean_absolute_difference_as_percent_of_the_mean_size": 10.3, "mean_absolute_difference_in_changes_between_members_as_percent_of_their_mean_size": 9.2}}}]}